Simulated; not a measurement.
{"formula": "Gd4Zn3Si5", "space_group": "Pmm2", "property": "relaxed structure and formation energy", "method": {"name": "r²SCAN", "program": "dft", "known_error": "On alloys and other crystals with few anions or none in our tests, it missed measured formation enthalpies by 0.05 eV per atom and volumes by 1.5% on average. Its competing phases and elements may have used any of our builds. Put on one zero, their energies agreed within 0.13 meV per atom in nine of ten, but about one magnetic run in fifty ended in another state."}, "notes": ["A learned potential took the relaxation's first steps, and DFT finished it. No distortion of lower symmetry was looked for, except any that an order of spins or orbitals brings, so the crystal may be unstable against one.", "The hull is built from a list of measured and predicted phases of these elements, in the same method. Most of those were relaxed by a learned potential and then loosely by DFT, which in a few left the potential's cell as it was.", "The states at the Fermi level are averaged over about 0.1 eV.", "A label such as Gd1 counts that element's sites, in the structure's order.", "The formation energy is relative to ferromagnetic hcp Gd, hcp Zn and diamond Si.", "Our list of phases has no other structure of this formula, so none was compared.", "r²SCAN can choose the wrong magnetic order in a metal."], "values": {"formation_energy_eV_per_atom": -0.698, "energy_above_hull_meV_per_atom": 0, "cohesive_energy_eV_per_atom": 4.35, "band_gap_eV": 0.0, "states_at_fermi_level_per_eV_per_atom": 0.27, "unenhanced_sommerfeld_coefficient_mJ_per_K2_per_mol_of_atoms": 0.64, "density_g_per_cm3": 6.8, "volume_Å3_per_atom": 19.65, "magnetic_order": "antiferromagnetic", "kind_of_order_is_decided_in_this_method": true, "net_moment_μB_per_formula_unit": 0.0, "dimensions_of_bonding": 3, "is_polar": true, "nearest_neighbours_Å": {"Zn–Si": 2.34, "Si–Si": 2.35, "Gd–Si": 3.08}, "neighbours": {"Gd1": "8 Si at 3.08 to 3.16 Å and 4 Zn (1 at 3.10, 1 at 3.12 and 2 at 3.16 Å)", "Gd2": "7 Si (2 at 3.09, 2 at 3.10 and 3 at 3.14 Å) and 5 Zn (2 at 3.11, 2 at 3.14 and 1 at 3.15 Å)", "Zn1, Zn2 and Zn3": "3 Si at 2.34 to 2.36 Å and 6 Gd at 3.10 to 3.16 Å", "Si1 and Si3": "3 Zn at 2.35 to 2.36 Å and 6 Gd at 3.09 to 3.16 Å", "Si2": "1 Zn at 2.35 Å, 2 Si at 2.37 Å and 6 Gd (2 at 3.08 and 4 at 3.10 Å)", "Si4": "3 Si (1 at 2.35 and 2 at 2.37 Å) and 6 Gd at 3.09 Å", "Si5": "2 Zn at 2.34 Å, 1 Si at 2.35 Å and 6 Gd (4 at 3.13 and 2 at 3.14 Å)"}, "shortest_distances_of_other_pairs_Å": {"Gd–Gd": 4.0}, "lowest_mixture_of_other_formulas": [{"formula": "Gd2ZnSi3", "space_group": "Imm2", "share_of_atoms": 0.5, "formation_energy_eV_per_atom": -0.704, "structure_is_by_analogy": true}, {"formula": "GdZnSi", "space_group": "P6_3/mmc", "share_of_atoms": 0.5, "formation_energy_eV_per_atom": -0.691, "structure_is_by_analogy": true}], "energy_above_that_mixture_meV_per_atom": 0}, "structure": {"cell": {"a": 4.087, "b": 8.186, "c": 7.047}, "sites": [["Gd", "2g", 0, 0.2531, 0], ["Gd", "2h", 0.5, 0.2502, 0.4876], ["Zn", "1a", 0, 0, 0.3274], ["Zn", "1b", 0, 0.5, 0.6628], ["Zn", "1c", 0.5, 0, 0.8267], ["Si", "1a", 0, 0, 0.6614], ["Si", "1b", 0, 0.5, 0.3295], ["Si", "1c", 0.5, 0, 0.1595], ["Si", "1d", 0.5, 0.5, 0.1598], ["Si", "1d", 0.5, 0.5, 0.8258]], "relaxed_in": "r²SCAN", "before_relaxation": {"source": "a guess, made by putting other elements into another crystal's structure, and relaxing or resizing it with learned potentials", "space_group": "Pmm2", "cell": {"a": 4.102, "b": 8.119, "c": 7.048}, "sites": [["Gd", "2g", 0, 0.2536, 0], ["Gd", "2h", 0.5, 0.2511, 0.4881], ["Zn", "1a", 0, 0, 0.3273], ["Zn", "1b", 0, 0.5, 0.6636], ["Zn", "1c", 0.5, 0, 0.8266], ["Si", "1a", 0, 0, 0.6616], ["Si", "1b", 0, 0.5, 0.3285], ["Si", "1c", 0.5, 0, 0.1602], ["Si", "1d", 0.5, 0.5, 0.1619], ["Si", "1d", 0.5, 0.5, 0.8279]]}}, "notes_on_the_results": {"notes": ["The relaxed crystal is itself among the listed phases, one built by analogy with a form of Nd₄Au₅Zn₃.", "Its electrons could fill whole bands, but these overlap the next by at least 0.79 eV."]}, "run_times": {"relaxation_and_ground_state": ["The learned potential PET-OMat, first guess at the structure, which DFT may not use (12 atoms): 11 s on 4 vCPUs (Intel Xeon).", "r²SCAN single point, 4 runs (12 atoms, spin-polarised): from 28 s (54 k-points) to 40 s (160 k-points, light settings) on 4 vCPUs (Intel Xeon), summing to 2.3 min.", "r²SCAN single point, 40 runs (spin-polarised): from 11 s (12 atoms, 144 k-points, light settings) to 1.8 min (24 atoms, 192 k-points) on 16 vCPUs (Intel Xeon), summing to 21 min.", "r²SCAN relaxation, 4 runs (spin-polarised): from 28 s (12 atoms, 168 k-points, 5 steps) to 2.4 min (24 atoms, 192 k-points, 4 steps) on 16 vCPUs (Intel Xeon), summing to 5.4 min.", "r²SCAN single point with band energies (24 atoms, 192 k-points, bands at 154 k-points, spin-polarised): 13 min on 16 vCPUs (Intel Xeon).", "Together these used 11 vCPU-hours."]}}